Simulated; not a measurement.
{"reaction": "Cu(acac) + NH3 → CuH(acac)(NH2)", "what": "Oxidative addition in the gas: the metal inserts into the N–H bond of NH3.", "abbreviations": {"acac": "acetylacetonate, C5H7O2"}, "about": "One reaction of two uncharged molecules in the gas. The first is a precursor for atomic layer or chemical vapour deposition, a fragment of one or the product of its earlier exchanges, and the other a co-reactant, etchant, by-product or radical that it may meet. Such reactions run where doses overlap, and are only analogues of those on a surface. The reaction was listed by rule, so the same pair may react faster in another way, and its molecules may never have been made. Each is taken as a monomer, though some, such as BH3 and many of Al's, dimerise. Formulas show which atoms are joined, and no multiple bonds.", "method": {"program": "PySCF 2.15.1, in Gaussian basis sets with density fitting. Elements beyond Kr have scalar-relativistic core potentials, and lighter ones no relativity.", "search": "The learned potential OrbMol-v2 searched each molecule's shapes, conformers and spins. It sought the path from random guesses with the bonds half made, and by drawing the free molecules together, and followed each saddle down on both sides. Isomers of one complex are taken to interconvert freely.", "structures": "The lowest few forms of each molecule and the lowest path's saddles were relaxed in ωB97X-D3(BJ), in def2-TZVP with def2-SVP on C and H. So were that path's intermediates, and the reactants' complex and the deepest one where the potential binds them by over 34 kJ/mol, in one whole spin. That functional also gave the harmonic vibrations (by finite differences), the dipoles, the Mayer bond orders and the Hirshfeld charges, whose free atoms are spherical, spin-restricted Hartree–Fock ones.", "energies": "Single points on those structures in def2-TZVPD, with no counterpoise correction. ωB97M-V is the main method, and each molecule has the spin that is lowest in it. Open shells are unrestricted, and so is a singlet saddle, pair's complex or molecule with a partly filled d shell, where ωB97X-D3(BJ) finds that lower. Those states were tested for stability only in that functional, from which the others start. The d⁰ molecules of Cr, Ru and Os were tested too, unless a doubt says otherwise, but are taken as open shells only where all four functionals prefer that by 8 kJ/mol or more, since exact exchange favours it. Other singlet molecules are restricted and untested. r²SCAN has no exact exchange, and usually puts barriers too low. Spin–orbit coupling is left out, but for the levels of free O, OH and halogen atoms, which are from separate first-order PBE0 runs in our DFT code.", "thermal_terms": "Ideal gases at 1 bar, of rigid rotors with unscaled harmonic vibrations, each in one conformer. The entropy of modes under about 100 cm⁻¹ is damped by Grimme's formula. All the methods share these terms.", "rates": "Transition-state theory from the free reactants over each saddle, with Eckart's tunnelling. That is in series with their meeting, as hard spheres 5 Å across, and with the products' parting, by detailed balance with such a meeting (or for a single product, with its falling apart at kT/h). They're forward rates, in the limit of high pressure, with any complex in a steady state. An error of 10 kJ/mol changes one eightfold at 300 °C. The shared entropies' error can be tenfold too, and isn't in the spread."}, "known_errors": ["Against measurements on small molecules, ωB97M-V missed three of our five marks. Its reaction enthalpies are off by 7 kJ/mol on average (8%) in 27 cases with no transition metal, which passed, and by 20 (24%) in 14 with one, which missed. Its 16 rates of abstraction are off threefold on average, which passed. Its 12 other rates are off twentyfold, and their changes between like cases by 106%, which missed. The worst are its only two of transition metals: Ti(NMe2)4 with NH3 is ten million times too slow, for no known reason, and Fe(CO)4 with H2, which changes spin, 20,000 times too fast. Its 20 activation energies are off by 7 kJ/mol (42%), which missed. In that order CCSD(T), which lacks that Ti case, is off by 6%, 16%, elevenfold, eightfold and 21%. Four more cases have no calculated rate. Nearly all the rates are of silanes and germanes, and none is of Mo, W, Ru, Rh or Ir, nor of an exchange between centres, a silylation, an addition to an oxo or a transfer of O.", "In 47 random cases with a rate, most of them small, a separate search from other random starts gave one over ten times higher in 1 (2%), by 300,000 times, and over ten times lower in 2.", "DFT refines only the potential's lowest saddle for a stage, unless that fails. "], "caution": "Some of these results are doubtful; see the notes after them.", "molecules": {"Cu(acac)": {"spin": "singlet", "charges_e": ["Cu +0.41"], "dipole_D": 0.51, "symmetry_number": 2}, "NH3": {"spin": "singlet", "reacting_bonds": ["N–H 1.01 Å, order 1.00"], "charges_e": ["N -0.33"], "dipole_D": 1.7, "symmetry_number": 3}, "CuH(acac)(NH2)": {"spin": "triplet", "reacting_bonds": ["Cu–N 1.97 Å, order 0.56", "Cu–H 1.55 Å, order 0.90"], "charges_e": ["Cu +0.48"], "dipole_D": 3.62, "symmetry_number": 1}}, "the_parted_bond_in_the_product": "N–H 2.55 Å, order 0.00", "reaction_enthalpy_at_298_K_kJ_mol": {"ωB97M-V": 218.5, "PW6B95-D3(BJ)": 210.8, "PBE0-D3(BJ)": 196.5, "r²SCAN-D4": 140.2, "range": "78.3 kJ/mol, 41% of their mean size", "signs": "agree"}, "of_which_zero_point_kJ_mol": -11.1, "reaction_entropy_at_298_K_J_mol_K": -119.1, "ωB97M-V_reaction_free_energy_at_1_bar_kJ_mol": {"100 °C": 263.2, "200 °C": 275.2, "300 °C": 286.9, "400 °C": 298.2}, "paths": [{"whole_spin": "singlet", "tries": 240, "path": "The lowest found, which DFT didn't confirm whole, so it has no rate. A lower one may exist.", "stages": [{"no_saddle_in_DFT": "The potential has one between the reactants' complex and the product. DFT converged no saddle from it.", "electronic_energy_of_the_potentials_saddle_over_the_free_reactants_kJ_mol": {"ωB97M-V": 93.6, "PW6B95-D3(BJ)": 89.7, "PBE0-D3(BJ)": 78.6, "r²SCAN-D4": 20.7, "range": "72.9 kJ/mol, 103% of their mean size", "signs": "agree"}}], "lowest_complexes_found": [{"what": "the reactants' complex", "enthalpy_over_the_free_reactants_at_298_K_kJ_mol": {"ωB97M-V": -107.7, "PW6B95-D3(BJ)": -105.5, "PBE0-D3(BJ)": -111.1, "r²SCAN-D4": -123.0, "range": "17.5 kJ/mol, 16% of their mean size", "signs": "agree"}, "entropy_at_298_K_J_mol_K": -127.1, "parting": ["N–H 1.02 Å, order 0.97"], "forming": ["Cu–N 1.97 Å, order 0.48", "Cu–H 2.41 Å, order 0.00"], "charge_on_the_first_reactants_atoms_e": -0.19}]}, {"whole_spin": "triplet", "tries": 160, "path": "The lowest found. A lower one may exist.", "stages": [{"saddle_between": "the reactants' complex and the product, by descents in DFT", "imaginary_mode_cm-1": "1634i", "enthalpy_over_the_free_reactants_at_298_K_kJ_mol": {"ωB97M-V": 256.2, "PW6B95-D3(BJ)": 242.6, "PBE0-D3(BJ)": 222.7, "r²SCAN-D4": 188.1, "range": "68.1 kJ/mol, 30% of their mean size", "signs": "agree"}, "of_which_zero_point_kJ_mol": -17.1, "entropy_at_298_K_J_mol_K": -127.0, "parting": ["N–H 1.38 Å, order 0.18"], "forming": ["Cu–N 1.93 Å, order 0.52", "Cu–H 1.97 Å, order 0.65"], "charge_on_the_first_reactants_atoms_e": 0.22, "spin_on_them": 1.18, "structure_Å": "Cu 0.00 0.00 0.00; C 4.01 0.09 1.25; H 4.44 -0.43 0.38; H 4.18 1.17 1.10; H 4.52 -0.24 2.16; C 2.53 -0.17 1.29; O 1.88 0.19 0.25; C 1.95 -0.77 2.43; H 2.61 -1.04 3.25; C 0.59 -1.05 2.56; C 0.08 -1.70 3.82; H 0.88 -1.90 4.55; H -0.43 -2.65 3.56; H -0.68 -1.05 4.28; O -0.32 -0.81 1.69; N -1.75 0.08 -0.80; H -2.45 0.76 -0.52; H -2.21 -0.75 -1.19; H -0.83 0.61 -1.68"}]}], "rates": {"whole_spin": "triplet", "caution": "The singlet path has no rate, and may lie lower, so the real rate may be far higher than the one given.", "°C": [100, 200, 300, 400], "log10_rate_constant_cm3_per_molecule_and_s": {"ωB97M-V": [-48.1, -40.7, -35.8, -32.2], "PW6B95-D3(BJ)": [-46.3, -39.2, -34.5, -31.2], "PBE0-D3(BJ)": [-43.5, -37.0, -32.7, -29.6], "r²SCAN-D4": [-38.5, -33.1, -29.5, -26.9], "range": [9.6, 7.6, 6.3, 5.3]}, "ωB97M-V_log10_chance_per_collision": [-38.9, -31.5, -26.6, -23.1], "ωB97M-V_limited_at_300_°C_by": "a saddle", "ωB97M-V_tunnelling_factor_at_the_highest_saddle": [6.4, 3.0, 2.1, 1.7]}, "doubts": ["A single product has to lose its energy in collisions, so at a reactor's low pressure the rate can be far lower, or the product may fall apart in another way.", "The singlet path has no rate, and may lie lower, so the real rate may be far higher than the one given.", "Some of these results are doubtful; see the notes after them."], "notes_on_the_results": {"caution": ["No singlet minimum was found for CuH(acac)(NH2). In ωB97X-D3(BJ) every such start rearranged, the best to a form at least 345 kJ/mol lower, in which a new H–N bond has formed and a ligand has left the Cu. So the values below are for a high-lying triplet, and not for what the pair would really form."], "doubts": ["In ωB97X-D3(BJ) CuH(acac)(NH2) has a singlet form at least 345 kJ/mol lower, in which a new H–N bond has formed and a ligand has left the Cu, so it may not last.", "The rate is the triplet path's, which the reactants in their lowest spins can reach only by a change of spin. That crossing wasn't calculated, and can make it far slower."]}, "run_times": ["search over shapes, conformers and spins, with the learned potential OrbMol-v2, 3 runs (4 to 19 atoms): 12 to 87 s each on 4 vCPUs (AMD EPYC).", "ωB97X-D3(BJ) relaxations and vibrations, and single points in four functionals, in PySCF, 2 runs (15 to 19 atoms): 733 to 3,528 s each on 8 vCPUs (AMD EPYC).", "ωB97X-D3(BJ) relaxations and vibrations, and single points in four functionals, in PySCF (4 atoms): 16 s on 4 vCPUs (AMD EPYC).", "search for a reaction's path, with the learned potential OrbMol-v2, 4 runs (19 atoms): 461 to 1,456 s each on 16 vCPUs (AMD EPYC, Intel Xeon).", "ωB97X-D3(BJ) saddle search and vibrations, and single points in four functionals, in PySCF, 2 runs (19 atoms): 5,809 to 6,129 s each on 8 vCPUs (AMD EPYC).", "ωB97X-D3(BJ) relaxation of a complex, its vibrations, and single points in four functionals, in PySCF (19 atoms): 1,523 s on 8 vCPUs (AMD EPYC)."]}